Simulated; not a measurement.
{"formula": "Zr3Ti2Ir3", "space_group": "P6_3/mcm", "property": "magnetic ground state among collinear orders", "method": {"name": "r²SCAN", "program": "dft", "known_error": "On metals with no moment on V to Ni or in an f shell in our tests, it told rightly whether a magnet has a net moment or is an antiferromagnet in 4 of 7, gave moments to 7 of 18 that have no magnetic order, and made weak magnets' moments several times too large. Its competing phases and elements may have used any of our builds. Put on one zero, their energies agreed within 0.13 meV per atom in nine of ten, but about one magnetic run in fifty ended in another state."}, "notes": ["The moments are spins alone, and a site's is that within a sphere whose radius is about 0.4 of its atom's shortest bond.", "The values with spin–orbit coupling rest on a further run, with no atom moved and the spins started along c. All the others leave it out."], "caution": "Some of these results are doubtful; see the notes after them.", "values": {"magnetic_order": "antiferromagnetic", "kind_of_order_is_decided_in_this_method": false, "net_moment_μB_per_formula_unit": 0.0, "site_moments_μB": {"Ti": [0.24, -0.24]}, "with_spin_orbit": {"sizes_of_spin_moments_μB": {"Ti": 0.23}}, "without_it_on_the_same_k_points": {"sizes_of_spin_moments_μB": {"Ti": 0.23}}, "list_of_orders": [{"order": "the ground state's order (spins opposed in all of the Ti–Ti pairs at 4.56 Å)", "energy_meV_per_magnetic_atom": -4.6}, {"order": "spins opposed in 2/3 of the Ti–Ti pairs at 4.56 Å", "energy_meV_per_magnetic_atom": -2.6}, {"order": "spins opposed in 1/3 of the Ti–Ti pairs at 4.56 Å", "energy_meV_per_magnetic_atom": -1.9}, {"order": "parallel spins", "energy_meV_per_magnetic_atom": 0}]}, "structure": {"cell": {"a": 7.897, "c": 5.285}, "sites": [["Zr", "6g", 0.2477, 0, 0.25], ["Ti", "4d", "1/3", "2/3", 0], ["Ir", "6g", 0.5944, 0, 0.25]], "relaxed_in": "r²SCAN", "starting_structure": "a guess, made by putting other elements into another crystal's structure, and relaxing or resizing it with learned potentials"}, "ground_state": {"method": "r²SCAN", "program": "dft", "energy_above_hull_meV_per_atom": 1}, "notes_on_the_results": {"notes": ["By their coarse meshes of k-points, the list's energies can be several meV off.", "The magnetic order is undecided, since the lowest states are too close to rank with confidence. One of them has a net moment of 0.7 μB per formula unit, and the values are for another. Spins are parallel out to 2.64 Å, and opposed in all of the Ti–Ti pairs at 4.56 Å and in 3/4 at 5.27 Å. The spins form alternating (100) layers, 2.3 to 4.6 Å apart. DFT often gives a metal weak moments that the real one lacks, so this one's may not be real.", "This is the lowest state found from 14 collinear starts. The list's distances and energies, per Ti, are from rougher runs with fewer k-points, on the structure relaxed from parallel spins. With the full k-points, and relaxed only where that promised a gain, this state lies 2.7 meV per Ti below parallel spins. Relaxing this order promised next to no gain, so its structure is the one to which the parallel start relaxed. The list leaves out the state without moments, which lies at +2.2."]}}